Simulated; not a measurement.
{"reaction": "ScCl3 + Zn(C2H5)2 → Sc(C2H5)Cl2 + Zn(C2H5)Cl", "what": "Exchange of ligands in the gas: Cl on Sc changes places with C2H5 on the Zn of Zn(C2H5)2.", "about": "One reaction of two uncharged molecules in the gas. The first is a precursor for atomic layer or chemical vapour deposition, a fragment of one or the product of its earlier exchanges, and the other a co-reactant, etchant, by-product or radical that it may meet. Such reactions run where doses overlap, and are only analogues of those on a surface. The reaction was listed by rule, so the same pair may react faster in another way, and its molecules may never have been made. Each is taken as a monomer, though some, such as BH3 and many of Al's, dimerise. Formulas show which atoms are joined, and no multiple bonds.", "method": {"program": "PySCF 2.15.1, in Gaussian basis sets with density fitting. Elements beyond Kr have scalar-relativistic core potentials, and lighter ones no relativity.", "search": "The learned potential OrbMol-v2 searched each molecule's shapes, conformers and spins. It sought the path from random guesses with the bonds half made, and by drawing the free molecules together, and followed each saddle down on both sides. Isomers of one complex are taken to interconvert freely.", "structures": "The lowest few forms of each molecule and the lowest path's saddles were relaxed in ωB97X-D3(BJ), in def2-TZVP with def2-SVP on C and H. So were that path's intermediates, and the reactants' complex and the deepest one where the potential binds them by over 34 kJ/mol, in one whole spin. That functional also gave the harmonic vibrations (by finite differences), the dipoles, the Mayer bond orders and the Hirshfeld charges, whose free atoms are spherical, spin-restricted Hartree–Fock ones.", "energies": "Single points on those structures in def2-TZVPD, with no counterpoise correction. ωB97M-V is the main method, and each molecule has the spin that is lowest in it. Open shells are unrestricted, and so is a singlet saddle, pair's complex or molecule with a partly filled d shell, where ωB97X-D3(BJ) finds that lower. Those states were tested for stability only in that functional, from which the others start. The d⁰ molecules of Cr, Ru and Os were tested too, unless a doubt says otherwise, but are taken as open shells only where all four functionals prefer that by 8 kJ/mol or more, since exact exchange favours it. Other singlet molecules are restricted and untested. r²SCAN has no exact exchange, and usually puts barriers too low. Spin–orbit coupling is left out, but for the levels of free O, OH and halogen atoms, which are from separate first-order PBE0 runs in our DFT code.", "CCSD(T)": "On restricted Hartree–Fock orbitals with a frozen core, in def2-TZVPP, plus MP2's change on going to def2-QZVPP. It isn't extrapolated to a complete basis. Transition metals' outer s and p shells, and the d shells of Ga to Br and In to I, are correlated in these valence bases with no counterpoise correction, which overbinds their saddles and complexes (by up to 26 kJ/mol, or 39%, in a few tests in MP2).", "thermal_terms": "Ideal gases at 1 bar, of rigid rotors with unscaled harmonic vibrations, each in one conformer. The entropy of modes under about 100 cm⁻¹ is damped by Grimme's formula. All the methods share these terms.", "rates": "Transition-state theory from the free reactants over each saddle, with Eckart's tunnelling. That is in series with their meeting, as hard spheres 5 Å across, and with the products' parting, by detailed balance with such a meeting (or for a single product, with its falling apart at kT/h). They're forward rates, in the limit of high pressure, with any complex in a steady state. An error of 10 kJ/mol changes one eightfold at 300 °C. The shared entropies' error can be tenfold too, and isn't in the spread."}, "known_errors": ["Against measurements on small molecules, ωB97M-V missed three of our five marks. Its reaction enthalpies are off by 7 kJ/mol on average (8%) in 27 cases with no transition metal, which passed, and by 20 (24%) in 14 with one, which missed. Its 16 rates of abstraction are off threefold on average, which passed. Its 12 other rates are off twentyfold, and their changes between like cases by 106%, which missed. The worst are its only two of transition metals: Ti(NMe2)4 with NH3 is ten million times too slow, for no known reason, and Fe(CO)4 with H2, which changes spin, 20,000 times too fast. Its 20 activation energies are off by 7 kJ/mol (42%), which missed. In that order CCSD(T), which lacks that Ti case, is off by 6%, 16%, elevenfold, eightfold and 21%. Four more cases have no calculated rate. Nearly all the rates are of silanes and germanes, and none is of Mo, W, Ru, Rh or Ir, nor of an exchange between centres, a silylation, an addition to an oxo or a transfer of O.", "In 47 random cases with a rate, most of them small, a separate search from other random starts gave one over ten times higher in 1 (2%), by 300,000 times, and over ten times lower in 2.", "DFT refines only the potential's lowest saddle for a stage, unless that fails. "], "molecules": {"ScCl3": {"spin": "singlet", "reacting_bonds": ["Sc–Cl 2.27 Å, order 1.09"], "charges_e": ["Sc +0.70"], "dipole_D": 0.01, "symmetry_number": 6}, "Zn(C2H5)2": {"spin": "singlet", "reacting_bonds": ["Zn–C 1.96 Å, order 0.97"], "charges_e": ["Zn +0.48"], "dipole_D": 0.13, "symmetry_number": 2}, "Sc(C2H5)Cl2": {"spin": "singlet", "reacting_bonds": ["Sc–C 2.11 Å, order 1.00"], "charges_e": ["Sc +0.61"], "dipole_D": 3.09, "symmetry_number": 1}, "Zn(C2H5)Cl": {"spin": "singlet", "reacting_bonds": ["Zn–Cl 2.11 Å, order 1.02"], "charges_e": ["Zn +0.50"], "dipole_D": 2.61, "symmetry_number": 1}}, "reaction_enthalpy_at_298_K_kJ_mol": {"ωB97M-V": 32.3, "PW6B95-D3(BJ)": 32.6, "PBE0-D3(BJ)": 32.7, "r²SCAN-D4": 33.8, "CCSD(T)": 39.1, "range": "6.8 kJ/mol, 20% of their mean size", "signs": "agree"}, "of_which_zero_point_kJ_mol": -2.8, "reaction_entropy_at_298_K_J_mol_K": 9.4, "ωB97M-V_reaction_free_energy_at_1_bar_kJ_mol": {"100 °C": 28.8, "200 °C": 27.8, "300 °C": 26.8, "400 °C": 25.7}, "paths": [{"whole_spin": "singlet", "tries": 88, "path": "The lowest found. A lower one may exist.", "stages": [{"no_barrier": "On the potential the free products can fall together into the reactants' complex with no barrier. ωB97X-D3(BJ) single points at 25 places on that approach, from +2 to -196 kJ/mol over those molecules in their lowest spins, show none over 4 kJ/mol, though one between two of them wouldn't show, and that functional and basis tend to bind more than ωB97M-V does."}], "lowest_complexes_found": [{"what": "the reactants' complex", "enthalpy_over_the_free_reactants_at_298_K_kJ_mol": {"ωB97M-V": -119.0, "PW6B95-D3(BJ)": -124.9, "PBE0-D3(BJ)": -120.7, "r²SCAN-D4": -122.7, "range": "5.9 kJ/mol, 5% of their mean size", "signs": "agree"}, "entropy_at_298_K_J_mol_K": -180.1, "parting": ["Sc–Cl 2.34 Å, order 0.90", "Zn–C 2.13 Å, order 0.54"], "forming": ["Sc–C 2.24 Å, order 0.56", "Zn–Cl 2.64 Å, order 0.24"], "other_bonds_between_the_two": ["Sc–C 2.68 Å, order 0.15", "Cl–Zn 2.69 Å, order 0.20"], "charge_on_the_first_reactants_atoms_e": -0.22}]}], "rates": {"no_saddle": "The methods enter only by the reaction's free energy, so their agreement says nothing of the rate's error.", "°C": [100, 200, 300, 400], "log10_rate_constant_cm3_per_molecule_and_s": {"ωB97M-V": [-13.6, -12.6, -11.9, -11.4], "PW6B95-D3(BJ)": [-13.6, -12.6, -11.9, -11.5], "PBE0-D3(BJ)": [-13.7, -12.6, -12.0, -11.5], "r²SCAN-D4": [-13.8, -12.8, -12.1, -11.6], "CCSD(T)": [-14.6, -13.3, -12.5, -12.0], "range": [1.0, 0.7, 0.6, 0.6]}, "ωB97M-V_log10_chance_per_collision": [-4.0, -3.1, -2.4, -2.0], "ωB97M-V_limited_at_300_°C_by": "the products' parting, so this is only a ceiling, and the need to line up can make the real rate far lower"}, "run_times": ["search over shapes, conformers and spins, with the learned potential OrbMol-v2, 4 runs (4 to 15 atoms): 12 to 36 s each on 4 vCPUs (AMD EPYC).", "ωB97X-D3(BJ) relaxations and vibrations, and single points in four functionals, in PySCF, 3 runs (4 to 15 atoms): 77 to 303 s each on 8 vCPUs (AMD EPYC).", "ωB97X-D3(BJ) relaxations and vibrations, and single points in four functionals, in PySCF (9 atoms): 205 s on 4 vCPUs (AMD EPYC).", "search for a reaction's path, with the learned potential OrbMol-v2 (19 atoms): 670 s on 16 vCPUs (AMD EPYC).", "ωB97X-D3(BJ) single points along a path, in PySCF (19 atoms): 516 s on 16 vCPUs (Intel Xeon).", "ωB97X-D3(BJ) relaxation of a complex, its vibrations, and single points in four functionals, in PySCF (19 atoms): 1,649 s on 16 vCPUs (Intel Xeon).", "CCSD(T) in a triple-zeta basis, and MP2 in that and a quadruple-zeta one, in PySCF, 3 runs (4 to 10 atoms): 182 to 569 s each on 8 vCPUs (AMD EPYC).", "CCSD(T) in a triple-zeta basis, and MP2 in that and a quadruple-zeta one, in PySCF (15 atoms): 1,568 s on 16 vCPUs (AMD EPYC)."]}